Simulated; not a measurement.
{"material": "I4₁md NbP(101) on P2₁/c As₂Se₃(010)", "family": "metals on semiconductors and insulators", "design": {"substrate": "As2Se3", "film": "NbP", "fit": 1}, "method": "One abrupt interface between two stoichiometric slabs in vacuum, at 0 K, with the film strained to the substrate. Indices are on the axes of each space group's standard setting. Each crystal was relaxed beforehand in r²SCAN+rVV10 in VASP. The learned potential PET-MAD ranked its faces and endings, and with D3 chose the arrangement, and but for magnetic metals and some other magnets set the film's thinning and inner displacements and each slab's far face, which DFT holds as they are. r²SCAN+rVV10 in our DFT code (PAW, 480 eV, dipole correction) relaxed up to 6 Å on each side of the interface, and the same atoms of each slab alone, for up to three pairs of endings. The values are those of the pair with the highest work of separation less the cost of its two cuts, which is the potential's less what the bare slabs gain in DFT. Band edges are those of the unstrained bulk crystals in HSE06, plus any spin–orbit shift from r²SCAN in VASP, lined up by the atoms' potentials in each slab's middle, and followed to the interface along any field there.", "check_against_measurements": {"summary": "The barriers were compared with published measurements on 249 pairs, whatever face was measured and with a pair's two barriers related by its measured gap, and were 0.45 eV off for electrons and 0.53 for holes (root mean square), with the largest misses on wide gaps. Their differences between two substrates under one metal beat predicting none, though for electrons only narrowly without the gaps of over 5 eV, but those between two metals on one substrate didn't: they were 0.44 eV off against 0.38, though 70% of those measured at 0.2 eV or more had the right sign. The works were compared with those of 62 pairs, mostly from liquid drops on ceramics or glass and then raised by 28% (the median by which the solid metals' calculated surface energies exceed their liquids' measured surface tensions), and were 0.76 J/m² too high on average, most of all on nitrides, SiC and diamond, and their differences were worse than predicting none (1.04 against 0.54 J/m²). The dipole is unchecked. Where two metals' barriers were calculated to differ by 0.65 eV or more, the measured difference was typically a third of that, so a ranking of metals is the calculation's, and may not hold in real contacts. The 25 electron barriers that were calculated at 0.6 eV or less, with 1.5 eV or more for holes, were 0.5 eV too low on average. About a fifth of the library was added after this comparison: most of its magnets, ordered alloys and semimetals, every crystal of over 24 atoms, and those with Pr, Nd or a noble gas. Eleven electron barriers with those metals, seven of them Cr's, were then 0.77 eV off, or 0.43 without Cr on BN, which was 2.2 eV too low. Three more were stopped unfinished.", "properties": {"electron barrier": {"bar": "missed, with an error in a change of substrate of 0.63 eV, against a bar of 0.40 and 1.31 for predicting no change", "least_change_taken_as_resolved": "0.65 eV"}, "hole barrier": {"bar": "missed, with an error in a change of substrate of 0.80 eV, against a bar of 0.40 and 1.71 for predicting no change", "least_change_taken_as_resolved": "0.8 eV"}}, "failed": {"a barrier's change between two metals on one substrate": "an error of 0.44 eV, against a bar of 0.40 and 0.38 for predicting no change", "work of separation": "an error in a change of 1.04 J/m², against a bar of 0.45 and 0.54 for predicting no change"}}, "known_limit": "Against measurements of liquid metals on crystals with a gap, this method's works of separation did worse than predicting no change. They are those of ideal, clean faces, and can be many times the measured ones, above all on diamond, SiC and nitrides.", "warnings": ["Nothing tests how far the two crystals would react in time, or whether this interface could be grown. Other faces, endings or oxygen contents can give very different values."], "caution": "Some of these results are doubtful; see the notes after them.", "substrate": {"formula": "As2Se3", "space_group": "P2_1/c", "lattice_lengths_A": [4.306, 9.982, 12.828], "face": "(010)", "cells_in_the_ending": 1, "outer_planes_before_relaxing": "Se₂, As₂Se at 1.0 Å, As₂Se at 2.2 Å, Se₂ at 3.0 Å", "on_the_relaxed_bare_face": "each element's outermost atom lies at a depth of 0.0 Å for Se and 0.8 Å for As", "hse06_gap_eV": 1.96, "r2scan_rvv10_gap_without_spin_orbit_coupling_eV": 1.47, "spin_orbit_coupling_included": true, "bare_ionisation_energy_eV": 5.66, "bare_electron_affinity_eV": 3.69}, "film": {"formula": "NbP", "space_group": "I4_1md", "lattice_lengths_A": [3.334, 3.334, 11.399], "face": "(101)", "cells_in_the_ending": 1, "outer_planes_before_relaxing": "P, Nb at 0.5 Å, Nb at 1.3 Å, P at 2.4 Å", "on_the_relaxed_bare_face": "each element's outermost atom lies at a depth of 0.0 Å for P and 0.5 Å for Nb", "note": "The lattice lengths are the unstrained crystal's, and the bare levels the strained film's.", "bare_work_function_eV": 4.58}, "fit": "8 cells of NbP(101) on 3 of As₂Se₃(010), with [10-1] along [101], in 156.6 Å² and 278 atoms; the film is strained by +2.1% and −3.2% in the plane and +0.7% along its normal", "values": {"electron_barrier_eV": 1.16, "hole_barrier_eV": 0.8, "work_of_separation_J_per_m2": 1.95, "shortest_distance_across_A": 2.36, "interface_dipole_eV": -0.28}, "standard_errors": {}, "definitions": {"electron_barrier_eV": "The substrate's conduction edge less the Fermi level.", "hole_barrier_eV": "The Fermi level less the substrate's valence edge.", "work_of_separation_J_per_m2": "The energy to part the interface into two relaxed slabs, with the film still strained.", "shortest_distance_across_A": "The shortest distance between an atom of the substrate and one of the film.", "interface_dipole_eV": "How far joining raises the film's levels against the substrate's, from where a common vacuum level puts them."}, "search": ["the learned potential PET-MAD, with D3's dispersion, relaxed 32 placings of 2 pairs of endings, and has a work of separation of 2.22 J/m² for this one", "As₂Se₃ ends, before relaxing and in one cell of its face, in Se₂, As₂Se at 1.0 Å, As₂Se at 2.2 Å, Se₂ at 3.0 Å", "NbP ends, before relaxing and in one cell of its face, in P, Nb at 0.5 Å, Nb at 1.3 Å, P at 2.4 Å"], "other_endings": [], "bonding": "shortest distance across 2.36 Å (P–Se, the film's atom first); contacts within 1.17 times their covalent radii and 0.7 Å of both atoms' shortest: P–Se 0.6 per nm² at 2.36 Å, P–As 3.2 per nm² at 2.39–2.63 Å, Nb–As 3.8 per nm² at 2.54–2.90 Å, Nb–Se 12.1 per nm² at 2.54–2.81 Å", "structure": {"cell_A": [[-0.109, 12.122, 0.0], [-12.919, 0.0, 0.0], [0.0, 0.0, 50.4]], "symbols": "Se Se As As Se Se As As Se Se Se Se As As Se Se As As Se Se Se Se As As Se Se As As Se Se Se Se As As Se Se As As Se Se Se Se As As Se Se As As Se Se Se Se As As Se Se As As Se Se Se Se As As Se Se As As Se Se Se Se As As Se Se As As Se Se Se Se As As Se Se As As Se Se Se Se As As Se Se As As Se Se Se Se As As Se Se As As Se Se Se Se As As Se Se As As Se Se Se Se As As Se Se As As Se Se Se Se As As Se Se As As Se Se Se Se As As Se Se As As Se Se P Nb Nb P P Nb Nb P P Nb Nb P P Nb Nb P P Nb Nb P P Nb Nb P P Nb Nb P P Nb Nb P P Nb Nb P P Nb Nb P P Nb Nb P P Nb Nb P P Nb Nb P P Nb Nb P P Nb Nb P P Nb Nb P P Nb Nb P P Nb Nb P P Nb Nb P P Nb Nb P P Nb Nb P P Nb Nb P P Nb Nb P P Nb Nb P P Nb Nb P P Nb Nb P P Nb Nb P P Nb Nb P P Nb Nb P P Nb Nb P P Nb Nb P P Nb Nb P", "substrate_atoms": 150, "positions_from_the_learned_potential_A": [[-6.3, 10.37, 6.78], [-6.23, 4.96, 6.94], [-4.76, 12.05, 7.63], [-4.67, 3.3, 7.78], [-8.28, 7.64, 7.83], [-6.08, 1.57, 8.77], [-6.87, 9.35, 8.87], [-6.87, 6.02, 8.99], [-8.44, 11.0, 9.69], [-8.4, 4.33, 9.87], [-4.49, 7.92, 11.77], [-4.44, 1.18, 12.05], [-6.0, 6.2, 12.62], [-6.0, 2.86, 12.83], [-6.81, 10.65, 12.88], [-4.6, 4.59, 13.84], [-8.21, 8.92, 13.89], [-8.1, 0.13, 14.11], [-6.64, 7.25, 14.67], [-6.59, 1.86, 14.95], [-6.44, 10.26, 16.76], [-6.39, 4.88, 17.04], [-4.93, 11.99, 17.61], [-4.82, 3.2, 17.82], [-8.43, 7.53, 17.87], [-6.22, 1.47, 18.83], [-7.02, 9.26, 18.88], [-7.03, 5.93, 19.1], [-8.59, 10.94, 19.66], [-8.54, 4.2, 19.94], [-4.49, 7.92, 21.75], [-4.44, 1.18, 22.03], [-6.0, 6.2, 22.6], [-6.0, 2.86, 22.82], [-6.81, 10.65, 22.86], [-4.6, 4.59, 23.82], [-8.21, 8.92, 23.87], [-8.1, 0.13, 24.09], [-6.64, 7.25, 24.65], [-6.59, 1.86, 24.93], [-6.61, 10.76, 26.44], [-6.59, 4.9, 27.09], [-5.07, 11.75, 27.99], [-4.83, 3.33, 27.02], [-9.36, 6.6, 28.12], [-6.06, 1.58, 28.66], [-7.73, 7.97, 29.07], [-5.74, 6.54, 28.71], [-9.39, 10.1, 30.74], [-7.72, 4.11, 30.65], [-1.99, 10.37, 6.78], [-1.93, 4.96, 6.94], [-0.45, 12.05, 7.63], [-0.37, 3.3, 7.78], [-3.98, 7.64, 7.83], [-1.77, 1.57, 8.77], [-2.56, 9.35, 8.87], [-2.56, 6.02, 8.99], [-4.14, 11.0, 9.69], [-4.09, 4.33, 9.87], [-0.18, 7.92, 11.77], [-0.13, 1.18, 12.05], [-1.69, 6.2, 12.62], [-1.7, 2.86, 12.83], [-2.5, 10.65, 12.88], [-0.29, 4.59, 13.84], [-3.91, 8.92, 13.89], [-3.79, 0.13, 14.11], [-2.34, 7.25, 14.67], [-2.28, 1.86, 14.95], [-2.13, 10.26, 16.76], [-2.08, 4.88, 17.04], [-0.63, 11.99, 17.61], [-0.51, 3.2, 17.82], [-4.12, 7.53, 17.87], [-1.91, 1.47, 18.83], [-2.72, 9.26, 18.88], [-2.72, 5.93, 19.1], [-4.29, 10.94, 19.66], [-4.23, 4.2, 19.94], [-0.18, 7.92, 21.75], [-0.13, 1.18, 22.03], [-1.69, 6.2, 22.6], [-1.7, 2.86, 22.82], [-2.5, 10.65, 22.86], [-0.29, 4.59, 23.82], [-3.91, 8.92, 23.87], [-3.79, 0.13, 24.09], [-2.34, 7.25, 24.65], [-2.28, 1.86, 24.93], [-1.65, 10.3, 26.98], [-3.06, 4.93, 27.55], [-0.74, 0.23, 27.07], [-1.25, 3.55, 28.13], [-4.45, 8.2, 27.62], [-2.37, 1.45, 28.5], [-2.93, 10.25, 30.6], [-2.97, 7.93, 29.75], [-6.14, 10.18, 30.64], [-4.46, 4.05, 30.68], [-10.61, 10.37, 6.78], [-10.54, 4.96, 6.94], [-9.07, 12.05, 7.63], [-8.98, 3.3, 7.78], [-12.59, 7.64, 7.83], [-10.39, 1.57, 8.77], [-11.17, 9.35, 8.87], [-11.17, 6.02, 8.99], [-12.75, 11.0, 9.69], [-12.7, 4.33, 9.87], [-8.8, 7.92, 11.77], [-8.74, 1.18, 12.05], [-10.3, 6.2, 12.62], [-10.31, 2.86, 12.83], [-11.11, 10.65, 12.88], [-8.91, 4.59, 13.84], [-12.52, 8.92, 13.89], [-12.4, 0.13, 14.11], [-10.95, 7.25, 14.67], [-10.89, 1.86, 14.95], [-10.75, 10.26, 16.76], [-10.69, 4.88, 17.04], [-9.24, 11.99, 17.61], [-9.12, 3.2, 17.82], [-12.74, 7.53, 17.87], [-10.53, 1.47, 18.83], [-11.33, 9.26, 18.88], [-11.34, 5.93, 19.1], [-12.9, 10.94, 19.66], [-12.85, 4.2, 19.94], [-8.8, 7.92, 21.75], [-8.74, 1.18, 22.03], [-10.3, 6.2, 22.6], [-10.31, 2.86, 22.82], [-11.11, 10.65, 22.86], [-8.91, 4.59, 23.82], [-12.52, 8.92, 23.87], [-12.4, 0.13, 24.09], [-10.95, 7.25, 24.65], [-10.89, 1.86, 24.93], [-10.3, 10.0, 26.92], [-10.54, 3.52, 28.47], [-8.4, 10.55, 28.05], [-9.52, 1.44, 29.09], [-12.92, 6.85, 27.96], [-11.63, 0.42, 29.52], [-11.19, 7.99, 28.85], [-10.91, 4.11, 30.74], [-12.7, 9.98, 30.74], [-1.22, 4.1, 30.68], [-1.3, 7.66, 43.62], [-12.59, 11.65, 42.39], [-12.58, 8.23, 41.73], [-1.28, 10.13, 41.24], [-1.27, 6.87, 40.35], [-12.59, 10.59, 39.31], [-12.57, 7.32, 38.49], [-1.28, 9.18, 37.97], [-1.26, 5.9, 37.16], [-12.58, 9.64, 36.1], [-12.56, 6.35, 35.29], [-1.28, 8.23, 34.79], [-12.61, 11.01, 33.97], [-12.57, 8.7, 32.93], [-1.32, 11.51, 32.15], [-1.28, 7.31, 31.65], [-4.53, 7.66, 43.62], [-2.9, 11.65, 42.39], [-2.89, 8.23, 41.73], [-4.51, 10.13, 41.24], [-4.5, 6.87, 40.35], [-2.9, 10.59, 39.31], [-2.88, 7.32, 38.49], [-4.51, 9.18, 37.97], [-4.49, 5.9, 37.16], [-2.9, 9.65, 36.1], [-2.88, 6.36, 35.28], [-4.5, 8.24, 34.74], [-2.93, 11.04, 33.98], [-2.87, 8.75, 32.92], [-4.55, 11.56, 32.12], [-4.45, 7.37, 31.55], [-2.86, 1.6, 43.62], [-1.23, 5.59, 42.39], [-1.22, 2.17, 41.73], [-2.84, 4.07, 41.24], [-2.83, 0.81, 40.35], [-1.23, 4.53, 39.31], [-1.21, 1.26, 38.49], [-2.84, 3.12, 37.97], [-2.93, 11.96, 37.16], [-1.22, 3.58, 36.08], [-1.2, 0.31, 35.29], [-2.83, 2.17, 34.74], [-1.26, 4.94, 33.96], [-1.24, 2.64, 32.84], [-2.88, 5.46, 32.12], [-2.82, 1.22, 31.54], [-7.76, 7.66, 43.62], [-6.13, 11.65, 42.39], [-6.12, 8.23, 41.73], [-7.74, 10.13, 41.24], [-7.73, 6.87, 40.35], [-6.13, 10.59, 39.31], [-6.11, 7.32, 38.49], [-7.74, 9.18, 37.97], [-7.72, 5.9, 37.16], [-6.12, 9.64, 36.08], [-6.1, 6.37, 35.28], [-7.72, 8.23, 34.74], [-6.16, 11.03, 33.96], [-6.12, 8.75, 32.85], [-7.76, 11.56, 32.11], [-7.73, 7.37, 31.51], [-6.09, 1.6, 43.62], [-4.46, 5.59, 42.39], [-4.45, 2.17, 41.73], [-6.07, 4.07, 41.24], [-6.06, 0.81, 40.35], [-4.46, 4.53, 39.31], [-4.44, 1.26, 38.49], [-6.07, 3.12, 37.97], [-6.16, 11.96, 37.16], [-4.45, 3.58, 36.08], [-4.44, 0.31, 35.3], [-6.06, 2.17, 34.74], [-4.5, 4.95, 33.94], [-4.44, 2.63, 32.84], [-6.09, 5.5, 32.07], [-6.06, 1.25, 31.52], [-10.99, 7.66, 43.62], [-9.36, 11.65, 42.39], [-9.35, 8.23, 41.73], [-10.97, 10.13, 41.24], [-10.96, 6.87, 40.35], [-9.36, 10.59, 39.31], [-9.34, 7.32, 38.49], [-10.96, 9.18, 37.97], [-10.95, 5.9, 37.16], [-9.35, 9.64, 36.08], [-9.32, 6.36, 35.29], [-10.95, 8.22, 34.79], [-9.39, 11.03, 33.94], [-9.36, 8.71, 32.9], [-11.04, 11.49, 32.06], [-10.96, 7.32, 31.54], [-9.32, 1.6, 43.62], [-7.69, 5.59, 42.39], [-7.68, 2.17, 41.73], [-9.3, 4.07, 41.24], [-9.29, 0.81, 40.35], [-7.69, 4.53, 39.31], [-7.67, 1.26, 38.49], [-9.3, 3.12, 37.97], [-9.39, 11.96, 37.16], [-7.68, 3.58, 36.07], [-7.67, 0.31, 35.28], [-9.27, 2.17, 34.73], [-7.68, 4.96, 33.94], [-7.64, 2.67, 32.85], [-9.31, 5.52, 32.13], [-9.27, 1.31, 31.5], [-12.55, 1.6, 43.62], [-10.92, 5.59, 42.39], [-10.91, 2.17, 41.73], [-12.53, 4.07, 41.24], [-12.52, 0.81, 40.35], [-10.92, 4.53, 39.31], [-10.9, 1.26, 38.49], [-12.52, 3.12, 37.97], [-12.62, 11.96, 37.16], [-10.91, 3.58, 36.07], [-10.89, 0.31, 35.27], [-12.53, 2.17, 34.74], [-10.93, 4.96, 33.95], [-10.9, 2.66, 32.86], [-12.55, 5.5, 32.11], [-12.5, 1.24, 31.61]], "relaxed_positions_A": [[-6.3, 10.37, 6.78], [-6.23, 4.96, 6.94], [-4.76, 12.05, 7.63], [-4.67, 3.3, 7.78], [-8.28, 7.64, 7.83], [-6.08, 1.57, 8.77], [-6.87, 9.35, 8.87], [-6.87, 6.02, 8.99], [-8.44, 11.0, 9.69], [-8.4, 4.33, 9.87], [-4.49, 7.92, 11.77], [-4.44, 1.18, 12.05], [-6.0, 6.2, 12.62], [-6.0, 2.86, 12.83], [-6.81, 10.65, 12.88], [-4.6, 4.59, 13.84], [-8.21, 8.92, 13.89], [-8.1, 0.13, 14.11], [-6.64, 7.25, 14.67], [-6.59, 1.86, 14.95], [-6.44, 10.26, 16.76], [-6.39, 4.88, 17.04], [-4.93, 11.99, 17.61], [-4.82, 3.2, 17.82], [-8.43, 7.53, 17.87], [-6.22, 1.47, 18.83], [-7.02, 9.26, 18.88], [-7.03, 5.93, 19.1], [-8.59, 10.94, 19.66], [-8.54, 4.2, 19.94], [-4.49, 7.92, 21.75], [-4.44, 1.18, 22.03], [-6.0, 6.2, 22.6], [-6.0, 2.86, 22.82], [-6.81, 10.65, 22.86], [-4.6, 4.59, 23.82], [-8.21, 8.92, 23.87], [-8.1, 0.13, 24.09], [-6.64, 7.25, 24.65], [-6.59, 1.86, 24.93], [-6.62, 10.72, 26.39], [-6.61, 4.83, 27.18], [-5.0, 11.7, 27.88], [-4.81, 3.28, 27.1], [-9.39, 6.55, 28.2], [-5.98, 1.48, 28.7], [-7.73, 7.91, 29.13], [-5.77, 6.44, 28.78], [-9.4, 10.09, 30.7], [-7.72, 4.1, 30.63], [-1.99, 10.37, 6.78], [-1.93, 4.96, 6.94], [-0.45, 12.05, 7.63], [-0.37, 3.3, 7.78], [-3.98, 7.64, 7.83], [-1.77, 1.57, 8.77], [-2.56, 9.35, 8.87], [-2.56, 6.02, 8.99], [-4.14, 11.0, 9.69], [-4.09, 4.33, 9.87], [-0.18, 7.92, 11.77], [-0.13, 1.18, 12.05], [-1.69, 6.2, 12.62], [-1.7, 2.86, 12.83], [-2.5, 10.65, 12.88], [-0.29, 4.59, 13.84], [-3.91, 8.92, 13.89], [-3.79, 0.13, 14.11], [-2.34, 7.25, 14.67], [-2.28, 1.86, 14.95], [-2.13, 10.26, 16.76], [-2.08, 4.88, 17.04], [-0.63, 11.99, 17.61], [-0.51, 3.2, 17.82], [-4.12, 7.53, 17.87], [-1.91, 1.47, 18.83], [-2.72, 9.26, 18.88], [-2.72, 5.93, 19.1], [-4.29, 10.94, 19.66], [-4.23, 4.2, 19.94], [-0.18, 7.92, 21.75], [-0.13, 1.18, 22.03], [-1.69, 6.2, 22.6], [-1.7, 2.86, 22.82], [-2.5, 10.65, 22.86], [-0.29, 4.59, 23.82], [-3.91, 8.92, 23.87], [-3.79, 0.13, 24.09], [-2.34, 7.25, 24.65], [-2.28, 1.86, 24.93], [-1.7, 10.22, 26.9], [-3.03, 4.88, 27.58], [-0.78, 0.14, 26.95], [-1.21, 3.47, 28.06], [-4.49, 8.08, 27.66], [-2.31, 1.38, 28.44], [-2.95, 10.33, 30.48], [-2.92, 7.95, 29.81], [-6.13, 10.17, 30.63], [-4.46, 4.01, 30.68], [-10.61, 10.37, 6.78], [-10.54, 4.96, 6.94], [-9.07, 12.05, 7.63], [-8.98, 3.3, 7.78], [-12.59, 7.64, 7.83], [-10.39, 1.57, 8.77], [-11.17, 9.35, 8.87], [-11.17, 6.02, 8.99], [-12.75, 11.0, 9.69], [-12.7, 4.33, 9.87], [-8.8, 7.92, 11.77], [-8.74, 1.18, 12.05], [-10.3, 6.2, 12.62], [-10.31, 2.86, 12.83], [-11.11, 10.65, 12.88], [-8.91, 4.59, 13.84], [-12.52, 8.92, 13.89], [-12.4, 0.13, 14.11], [-10.95, 7.25, 14.67], [-10.89, 1.86, 14.95], [-10.75, 10.26, 16.76], [-10.69, 4.88, 17.04], [-9.24, 11.99, 17.61], [-9.12, 3.2, 17.82], [-12.74, 7.53, 17.87], [-10.53, 1.47, 18.83], [-11.33, 9.26, 18.88], [-11.34, 5.93, 19.1], [-12.9, 10.94, 19.66], [-12.85, 4.2, 19.94], [-8.8, 7.92, 21.75], [-8.74, 1.18, 22.03], [-10.3, 6.2, 22.6], [-10.31, 2.86, 22.82], [-11.11, 10.65, 22.86], [-8.91, 4.59, 23.82], [-12.52, 8.92, 23.87], [-12.4, 0.13, 24.09], [-10.95, 7.25, 24.65], [-10.89, 1.86, 24.93], [-10.29, 10.03, 26.9], [-10.48, 3.47, 28.52], [-8.4, 10.58, 27.98], [-9.53, 1.37, 29.15], [-12.99, 6.79, 28.1], [-11.7, 0.43, 29.57], [-11.24, 7.92, 28.99], [-10.93, 4.05, 30.76], [-12.72, 9.95, 30.72], [-1.22, 4.06, 30.66], [-1.3, 7.68, 43.63], [-12.59, 11.67, 42.4], [-12.58, 8.25, 41.75], [-1.28, 10.15, 41.26], [-1.27, 6.89, 40.37], [-12.59, 10.61, 39.33], [-12.57, 7.34, 38.51], [-1.28, 9.2, 37.99], [-1.26, 5.92, 37.18], [-12.58, 9.66, 36.11], [-12.57, 6.38, 35.3], [-1.28, 8.25, 34.81], [-12.61, 11.03, 33.99], [-12.58, 8.72, 32.94], [-1.32, 11.49, 32.13], [-1.3, 7.35, 31.7], [-4.53, 7.68, 43.63], [-2.9, 11.67, 42.4], [-2.89, 8.25, 41.75], [-4.51, 10.15, 41.26], [-4.5, 6.89, 40.37], [-2.9, 10.61, 39.33], [-2.88, 7.34, 38.51], [-4.51, 9.2, 37.99], [-4.49, 5.92, 37.18], [-2.9, 9.67, 36.11], [-2.88, 6.38, 35.3], [-4.5, 8.26, 34.76], [-2.92, 11.06, 33.99], [-2.87, 8.77, 32.92], [-4.56, 11.54, 32.14], [-4.43, 7.38, 31.59], [-2.86, 1.62, 43.63], [-1.23, 5.61, 42.4], [-1.22, 2.19, 41.75], [-2.84, 4.09, 41.26], [-2.83, 0.83, 40.37], [-1.23, 4.55, 39.33], [-1.21, 1.28, 38.51], [-2.84, 3.14, 37.99], [-2.93, 11.98, 37.18], [-1.22, 3.6, 36.1], [-1.2, 0.33, 35.31], [-2.83, 2.19, 34.77], [-1.26, 4.96, 33.96], [-1.24, 2.66, 32.84], [-2.87, 5.44, 32.1], [-2.85, 1.21, 31.63], [-7.76, 7.68, 43.63], [-6.13, 11.67, 42.4], [-6.12, 8.25, 41.75], [-7.74, 10.15, 41.26], [-7.73, 6.89, 40.37], [-6.13, 10.61, 39.33], [-6.11, 7.34, 38.51], [-7.74, 9.2, 37.99], [-7.72, 5.92, 37.18], [-6.13, 9.66, 36.1], [-6.1, 6.4, 35.28], [-7.73, 8.26, 34.75], [-6.17, 11.04, 33.98], [-6.1, 8.77, 32.86], [-7.76, 11.54, 32.09], [-7.72, 7.42, 31.52], [-6.09, 1.62, 43.63], [-4.46, 5.61, 42.4], [-4.45, 2.19, 41.75], [-6.07, 4.09, 41.26], [-6.06, 0.83, 40.37], [-4.46, 4.55, 39.33], [-4.44, 1.28, 38.51], [-6.07, 3.14, 37.99], [-6.16, 11.98, 37.18], [-4.46, 3.6, 36.09], [-4.44, 0.33, 35.31], [-6.07, 2.19, 34.76], [-4.5, 4.98, 33.95], [-4.45, 2.66, 32.87], [-6.08, 5.49, 32.02], [-6.08, 1.27, 31.57], [-10.99, 7.68, 43.63], [-9.36, 11.67, 42.4], [-9.35, 8.25, 41.75], [-10.97, 10.15, 41.26], [-10.96, 6.89, 40.37], [-9.36, 10.61, 39.33], [-9.34, 7.34, 38.51], [-10.97, 9.2, 37.99], [-10.95, 5.92, 37.18], [-9.35, 9.66, 36.09], [-9.33, 6.38, 35.29], [-10.95, 8.24, 34.8], [-9.39, 11.05, 33.96], [-9.37, 8.75, 32.9], [-11.05, 11.47, 32.05], [-10.97, 7.35, 31.54], [-9.32, 1.62, 43.63], [-7.69, 5.61, 42.4], [-7.68, 2.19, 41.75], [-9.3, 4.09, 41.26], [-9.29, 0.83, 40.37], [-7.69, 4.55, 39.33], [-7.67, 1.28, 38.51], [-9.3, 3.14, 37.99], [-9.39, 11.98, 37.18], [-7.68, 3.61, 36.08], [-7.67, 0.33, 35.29], [-9.28, 2.2, 34.75], [-7.68, 5.0, 33.93], [-7.66, 2.71, 32.85], [-9.32, 5.53, 32.08], [-9.3, 1.32, 31.54], [-12.55, 1.62, 43.63], [-10.92, 5.61, 42.4], [-10.91, 2.19, 41.75], [-12.53, 4.09, 41.26], [-12.52, 0.83, 40.37], [-10.92, 4.55, 39.33], [-10.9, 1.28, 38.51], [-12.53, 3.14, 37.99], [-12.62, 11.98, 37.18], [-10.91, 3.61, 36.08], [-10.9, 0.34, 35.29], [-12.53, 2.2, 34.76], [-10.94, 5.0, 33.94], [-10.91, 2.67, 32.88], [-12.58, 5.51, 32.08], [-12.48, 1.25, 31.63]], "largest_force_eV_per_A": 0.039}, "notes_on_the_results": {"warnings": ["The joined cell has rearranged, moving an atom of As in As₂Se₃ by 2.6 Å, and another search could end elsewhere.", "The crystals have begun to react or mix, and the values include that. These atoms have lost at least half of their shortest bonds to their own crystal, and are bonded to the other: 2 As of As₂Se₃ (from Se to P), 6 Se of As₂Se₃ (from As to Nb), 2 As of As₂Se₃ (from Se to Nb) and 1 Se of As₂Se₃ (from As to P)."]}, "run_times": ["structure search with the learned potential PET-MAD and D3 (278 atoms): 830 s on 16 vCPUs (AMD EPYC).", "r²SCAN+rVV10 potentials and edges of a bulk crystal in our DFT code (20 atoms): 7 s on 16 vCPUs (AMD EPYC).", "HSE06 band edges of a bulk crystal in our DFT code (20 atoms): 35 s on 16 vCPUs (AMD EPYC).", "r²SCAN+rVV10 relaxation of a slab in our DFT code, 3 runs (128 to 278 atoms): 242 to 1,910 s each on 16 vCPUs (AMD EPYC).", "r²SCAN+rVV10 single point of a slab in our DFT code (278 atoms): 594 s on 60 vCPUs (Intel Xeon).", "r²SCAN+rVV10 single point of a slab in our DFT code, 2 runs (128 to 150 atoms): 72 to 559 s each on 16 vCPUs (AMD EPYC)."]}